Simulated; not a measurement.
{"formula": "AuSbPo", "space_group": "C2/c", "property": "plasma frequency and Fermi velocity", "method": {"name": "r²SCAN+rVV10", "program": "The DFT code and BoltzTraP2 26.3.1", "known_error": "In our tests on 28 metals, its plasma frequencies missed the measured ones by 13% in the median and were mostly too high, most of all in the magnets Fe and FeSn, at 1.7 and 2.6 times the measured."}, "notes": ["BoltzTraP2 interpolated the bands from 3851 irreducible k-points. The sums over the Fermi surface are at 300 K, without spin–orbit coupling. The plasma frequency is Drude's, unscreened. All electrons are taken to have one mean free path λ, which isn't calculated. Correlations that make electrons heavier are left out.", "The remaining notes are on the crystal's structure and ground state.", "Nearly all the compounds of Po from which the hull is built are copies of like elements' compounds, so a missing competing phase is likelier than usual."], "caution": "Some of these results are doubtful; see the notes after them.", "structure": {"cell": {"a": 12.273, "b": 4.54, "c": 12.692, "beta": 106.39}, "sites": [["Au", "8f", 0.1237, 0.2287, 0.124], ["Sb", "8f", 0.0283, 0.2213, 0.9047], ["Po", "8f", 0.2006, 0.166, 0.3549]], "relaxed_in": "r²SCAN+rVV10", "starting_structure": "a guess, made by putting other elements into another crystal's structure, with its cell estimated from like compounds, by learned potentials and a fit to DFT's volumes"}, "values": {"plasma_frequency_eV": 0.66, "rms_fermi_velocity_1e5_m_per_s": 3.48, "resistivity_times_mean_free_path_1e-16_ohm_m2": 460, "lowest_plasma_frequency_eV": 0.52, "highest_plasma_frequency_eV": 0.86, "resistivity_times_mean_free_path_along_best_axis_1e-16_ohm_m2": 260, "resistivity_times_mean_free_path_along_worst_axis_1e-16_ohm_m2": 775}, "ground_state": {"method": "r²SCAN+rVV10", "program": "dft", "energy_above_hull_meV_per_atom": 0, "magnetic_order": "none"}, "notes_on_the_results": {"notes": ["The plasma frequency is 0.86 eV at 11° from [101], 0.53 along b and 0.52 at 13° from [10−1], with a root mean square of 0.66. On their own k-mesh, these sums have 0.039 states per eV and atom at the Fermi level.", "The resistivity times λ is 260 × 10⁻¹⁶ Ω m² at 13° from [101], 719 along b and 775 at 15° from [10−1], with a harmonic mean of 460.", "In this method it has few carriers, whose number rests on a slight overlap of the bands, so these figures are only rough.", "The remaining notes are on the crystal's structure and ground state.", "The ground state's bands, in r²SCAN+rVV10, touch or overlap only slightly, and that functional can close a real gap.", "Spin–orbit coupling takes the ground state's density of states at the Fermi level from 0.05 to 0.16 per eV per atom."]}, "run_times": {"this_property": ["r²SCAN+rVV10 single point with band energies, 13 runs (12 atoms, 100 k-points): from 38 s (bands at 58 k-points) to 5.7 min (bands at 963 k-points) on 16 vCPUs (Intel Xeon), summing to 29 min.", "BoltzTraP2, band interpolation and Boltzmann transport, 4 runs (12 atoms, 5 bands): from 4 s (58 irreducible k-points) to 7 s (1,264 irreducible k-points) on 4 vCPUs (AMD EPYC), summing to 19 s.", "BoltzTraP2, band interpolation and Boltzmann transport (12 atoms, 5 bands, 3,851 irreducible k-points): 30 s on 32 vCPUs (AMD EPYC).", "Together these used 7.9 vCPU-hours."]}}